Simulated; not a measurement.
{"film": "amorphous In–Ga–Zn oxide (In:Ga:Zn = 10:1:1)", "defect": "an added N₂ molecule", "series": "N₂ molecules in amorphous In–Ga–Zn oxide (In:Ga:Zn = 10:1:1), from site to site", "method": "Plane-wave PAW DFT in our DFT code, at the one k-point (¼, ¼, ¼) and at the film's own fixed lattice. r²SCAN found the structures, with the middle of a smooth cutoff at 330 eV in the searches and then at 540 eV. HSE06, DD-PBE0 and HISS are single points at those structures, at 510 eV. DD-PBE0 has 1/ε∞ = 0.25 of exact exchange, by the film's calculated ε∞, and HISS is a double range-separated hybrid. An even number of electrons was relaxed without spin, and then tested for a lower magnetic state in r²SCAN, but not in the hybrids. \"HSE06, relaxed\" is no single point, but has each structure converged again in HSE06. At each charge DFT relaxed starting structures about the site. Where a first round of those gave a form of the wanted sort, with an even number of electrons, a learned potential proposed more. The lowest form of that sort was taken, which needn't be the lowest in the cell. Where hops were searched, it then settled, step by step, into any lower minimum that it reaches with its charge kept, either over less than 0.2 eV or, if that minimum is no hop away, by a way no higher than its lowest hop. The film wasn't annealed about it. Only whole, neutral N₂ was searched. The first starts lay within about 3.5 Å of the chosen O, and were followed wherever they relaxed to. No dispersion correction was added, which would lower a molecule's energy in the film. Its turning and rattling are treated as harmonic vibrations, which is crude in a wide void. A formation energy counts from the free molecule at rest. The edges are from a 2×2×2 mesh through Γ. Electrons that spread over more than a quarter of the atoms are the band's, and give no value. Atoms' charges and spins, lengths and harmonic wavenumbers are r²SCAN's, the last with all but the defect's own atoms held. A free energy adds the ideal gases, those atoms' modes and an O₂'s spin states, less the chosen O's three modes for each O of the film that those atoms include or replace, and no other change in the film's vibrations or edges. To see whether the glass itself had relaxed, each of r²SCAN's forms was undone and relaxed, which can miss a gain. A form one hop away wasn't, and may include one. It's the end of a hop that was recorded, and others may end lower. In, Ga and Zn count as bonded to O, F or N within 2.65, 2.35 and 2.5 Å, and to Cl within 0.35 more. Two anions are bonded within 2.1 Å, or 2.3 with Cl. A metal's count of O leaves out an added O₂. Its bond to O is broken or made if it passes that length by 0.15 Å on both sides. Coordinates are in Å from the middle of the defect's anions, or from the O that has most of a lone hole, as are a form's distances to the chosen site and to other forms. The film's change leaves out any atom that is added or taken out, with its bonds.", "film's_making": "The film is modelled by 7 cubic, periodic and stoichiometric cells of 177 atoms, with no surface and no hydrogen of their own. A learned potential cooled each from a melt, at 30 K/ps from 1,900 to 700 K, at no pressure. Most compositions were cooled more slowly, but those like this one then tend to crystallise. 1 more of this film's cells was dropped for beginning to crystallise. r²SCAN relaxed the cells to zero pressure, though a cube keeps a shear stress of about 1 GPa, and aged them: it put a vacancy (neutral, and +2) or a proton at each O, or a hydride beside each metal atom, relaxed, undid that and relaxed again, and kept any form that was over 0.04 eV lower with no O–O or metal–metal bond. A wider search can still find lower ones. A sputtered or ALD film isn't made so, and its structure may differ.", "known_errors": "At 30 sites of ten such defects in three compositions, r²SCAN's search was repeated with up to twice the starts and other random shakes. Of their 55 forms, 51 kept their energy within 0.05 eV. The other four differed by 0.3 to 0.5 eV (20 to 35% of r²SCAN's mean gap), two each way, so a search can miss a lower form. In cells four times as large, relaxed again in r²SCAN at the lower cutoff and with no new search, 55 formation energies moved by 0.13 eV, and 39 levels by 0.12 (root mean squares; both about 9% of that gap). Those of charged added O, of two holes and of two trapped electrons moved by up to 0.5. At the same structures, 16 r²SCAN levels differed in VASP by 0.04 eV, and 47 formation energies by 0.08 (root mean squares; 3 and 6% of that gap).", "lab_check": "No energy or level of this defect in an amorphous film was compared with a measurement, so those and their trends with composition are unchecked.", "cell": {"atoms": "In60 Ga6 Zn6 O105", "side_Å": 13.31, "film's_density_g/cm³": 6.57}, "site": "cell 6, site 116, an O that was chosen beside its cell's widest void", "cell's_gap_eV": {"r²SCAN": 1.04, "HSE06": 2.03, "DD-PBE0": 2.72, "HISS": 2.94, "HSE06, relaxed": 2.1}, "charges": [{"charge": "0", "starting_structures": "27", "it_is": "an N₂ molecule", "bonds": ["N–N at 1.093 Å"], "its_anions": [{"atom": "N", "its_metals_(and_how_many_O_each_has)": "Zn at 2.47 Å (4 O)", "Bader_charge_e": -0.03}, {"atom": "N", "its_metals_(and_how_many_O_each_has)": "In at 2.63 Å (5 O)", "Bader_charge_e": -0.06}], "from_the_chosen_site_Å": 2.24, "film's_change": {"furthest_move": "In by 0.46 Å", "bonds_made": "1 In–O"}, "atoms_within_3.5_Å_xyz": "N 0.33 0.00 0.44; N -0.33 0.00 -0.44; O 1.93 -1.63 -0.79; O 1.59 1.60 -1.40; O -2.73 -0.21 0.64; O -1.30 2.55 -0.05; Zn 0.16 -0.98 2.70; O -0.35 -2.55 1.59; O -0.70 0.75 2.95; In -2.17 1.61 1.63; In -1.97 -0.60 -2.40; O -1.96 -2.30 -1.12; In 0.67 3.17 -0.26; In -2.40 -2.22 0.98; In 0.92 -3.32 0.01", "its_own_atoms'_wavenumbers_cm⁻¹": [2393, 232, 230, 204, 194, 132], "formation_energy_eV": {"r²SCAN": 0.82, "HSE06": 1.21, "DD-PBE0": 1.19, "HISS": 1.1, "HSE06, relaxed": 1.2}, "to_add_for_a_free_energy_eV": {"against": "1 bar of N₂", "100 °C": 0.61}}], "note_on_the_runs": "A run of rough relaxations has up to four, with the time of all and the steps of the longest.", "run_times": ["rough r²SCAN relaxations of a search, in our DFT code, 8 runs (177 to 179 atoms): 122 to 1,527 s each on 4 vCPUs (AMD EPYC).", "relaxations with a learned potential, and not DFT (179 atoms): 7 s on one shared H100.", "r²SCAN relaxation and single point, in our DFT code (179 atoms): 472 s on 8 vCPUs (AMD EPYC 9755).", "single points in HSE06, DD-PBE0, HISS, with the search for lower states, in our DFT code (179 atoms): 42 s on one H100.", "HSE06 relaxation and single point, in our DFT code (179 atoms): 34 s on one H100.", "r²SCAN force constants by finite differences, in our DFT code, 2 runs (177 to 179 atoms): 532 to 691 s each on 8 vCPUs (AMD EPYC 9755).", "the molecule N₂ in each method, with its modes, in our DFT code (2 atoms): 176 s on 8 vCPUs (AMD EPYC 9755).", "rough r²SCAN relaxations of a search, in our DFT code (177 atoms): 35 s on 8 vCPUs (AMD EPYC).", "r²SCAN relaxation and single point, in our DFT code (177 atoms): 12 s on one H200.", "single points in HSE06, DD-PBE0, HISS, with the search for lower states, in our DFT code (177 atoms): 38 s on one H200.", "HSE06 relaxation and single point, in our DFT code (177 atoms): 21 s on one H200.", "single points in r²SCAN, HSE06, DD-PBE0, HISS, with the search for lower states, in our DFT code (177 atoms): 131 s on one H200.", "single points in HSE06, with the search for lower states, in our DFT code (177 atoms): 39 s on one H200."]}